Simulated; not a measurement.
{"series": "Covers on the 1.15 nm (111) film of Al (fcc)", "what_changes": "the element on its upper face, at 7.3 atoms per nm²", "about": "These values are gathered from the members' own records, and the series may have further members that aren't given here. A pair of members is compared in the methods that have both. The methods disagree on it if two put it in opposite orders, each by more than any stated margin, and it's otherwise too close to tell if one is within that margin. Signs are counted likewise. A percentage is null where the mean size is within the margin. Agreement between methods doesn't show that they're right.", "quantities": [{"quantity": "the change in the ballistic conductance along [10-1], in % of the bare film's", "methods_and_checks": ["Plane-wave DFT in VASP, for perfect, free-standing cuts through the crystal, relaxed in r²SCAN, and scaled to each other method's lattice. The cover has one atom in every 2 repeats of the bare film, or 7.3 per nm². It's perfectly ordered, so it changes the bands but scatters nothing. Its atoms lie 2.8 Å apart, in rows that are 4.9 Å apart and run at 60° to [10-1] and 30° to [1-21]. Sizes are nominal. The ballistic conductance counts the open channels at 300 K, and isn't a resistivity. It hasn't been checked against measurements."], "members": [{"member": "Cl", "note": "Cl atoms this close in their rows probably repel one another, so they bind more weakly than in a sparser cover, and their overlap may be much of the change in conductance.", "r²SCAN": -37.0, "PBEsol": -34.0, "RPBE": -33.0}, {"member": "F", "r²SCAN": -30.0, "PBEsol": -23.0, "RPBE": -22.0}, {"member": "H", "note": "In r²SCAN the cover is unstable to its molecules at this coverage.", "r²SCAN": -31.0, "PBEsol": -26.0, "RPBE": -26.0}, {"member": "N", "r²SCAN": -48.0, "PBEsol": -45.0, "RPBE": -45.0}, {"member": "O", "r²SCAN": -40.0, "PBEsol": -35.0, "RPBE": -34.0}], "agreement": {"margin": 3.0, "all methods": {"on_each_member's_sign": {"agree": 5, "disagree": 0}, "on_each_pair's_order": {"agree": 8, "disagree": 0, "too_close_to_tell": 2}}, "PBEsol against r²SCAN": {"on_each_member's_sign": {"agree": 5, "disagree": 0}, "on_each_pair's_order": {"agree": 8, "disagree": 0, "too_close_to_tell": 2}, "mean_difference": 4.6, "mean_absolute_difference_as_percent_of_the_mean_size": 12.4, "mean_absolute_difference_in_changes_between_members_as_percent_of_their_mean_size": 22.2}, "RPBE against r²SCAN": {"on_each_member's_sign": {"agree": 5, "disagree": 0}, "on_each_pair's_order": {"agree": 8, "disagree": 0, "too_close_to_tell": 2}, "mean_difference": 5.2, "mean_absolute_difference_as_percent_of_the_mean_size": 14.0, "mean_absolute_difference_in_changes_between_members_as_percent_of_their_mean_size": 26.7}}}, {"quantity": "the change in the ballistic conductance along [1-21], in % of the bare film's", "methods_and_checks": ["Plane-wave DFT in VASP, for perfect, free-standing cuts through the crystal, relaxed in r²SCAN, and scaled to each other method's lattice. The cover has one atom in every 2 repeats of the bare film, or 7.3 per nm². It's perfectly ordered, so it changes the bands but scatters nothing. Its atoms lie 2.8 Å apart, in rows that are 4.9 Å apart and run at 60° to [10-1] and 30° to [1-21]. Sizes are nominal. The ballistic conductance counts the open channels at 300 K, and isn't a resistivity. It hasn't been checked against measurements."], "members": [{"member": "Cl", "note": "Cl atoms this close in their rows probably repel one another, so they bind more weakly than in a sparser cover, and their overlap may be much of the change in conductance.", "r²SCAN": -42.0, "PBEsol": -38.0, "RPBE": -36.0}, {"member": "F", "r²SCAN": -29.0, "PBEsol": -22.0, "RPBE": -21.0}, {"member": "H", "note": "In r²SCAN the cover is unstable to its molecules at this coverage.", "r²SCAN": -34.0, "PBEsol": -30.0, "RPBE": -29.0}, {"member": "N", "r²SCAN": -42.0, "PBEsol": -40.0, "RPBE": -40.0}, {"member": "O", "r²SCAN": -42.0, "PBEsol": -36.0, "RPBE": -35.0}], "agreement": {"margin": 3.0, "all methods": {"on_each_member's_sign": {"agree": 5, "disagree": 0}, "on_each_pair's_order": {"agree": 7, "disagree": 0, "too_close_to_tell": 3}}, "PBEsol against r²SCAN": {"on_each_member's_sign": {"agree": 5, "disagree": 0}, "on_each_pair's_order": {"agree": 7, "disagree": 0, "too_close_to_tell": 3}, "mean_difference": 4.6, "mean_absolute_difference_as_percent_of_the_mean_size": 12.2, "mean_absolute_difference_in_changes_between_members_as_percent_of_their_mean_size": 35.3}, "RPBE against r²SCAN": {"on_each_member's_sign": {"agree": 5, "disagree": 0}, "on_each_pair's_order": {"agree": 7, "disagree": 0, "too_close_to_tell": 3}, "mean_difference": 5.6, "mean_absolute_difference_as_percent_of_the_mean_size": 14.8, "mean_absolute_difference_in_changes_between_members_as_percent_of_their_mean_size": 41.2}}}]}